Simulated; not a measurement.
{"formula": "Ta9NbO25", "space_group": "I-4", "property": "surface energy and band edges", "of": {"face": "(1 2 1)", "terminations": ["O, with TaO at 0.11 Å, Ta2O3 at 0.27 Å and O at 0.65 Å beneath it as cut", "Ta3O3 (out of Ta3O4), with O at 0.80 Å beneath it as cut"]}, "method": {"name": "r²SCAN on a slab", "program": "dft"}, "notes": ["The cut isn't flat, but goes round some atoms.", "The cut breaks 11.2 Ta–O (1.91 to 2.28 Å) bonds per nm², for the two new faces together.", "The slab's two sides differ, so its energy and stress are their means, and any pair of numbers is in the order of the terminations.", "The slab is bare and stoichiometric. A learned potential (PET-OMat) chose its cut.", "The values leave out spin–orbit coupling.", "The remaining notes are on the crystal's structure and ground state.", "In a wide-gap oxide of Ti, V, Nb, Ta, Mo or W, the gap in r²SCAN is typically 0 to 15% below the measured edge of absorption, by our tests."], "caution": "Some of these results are doubtful; see the notes after them.", "values": {"mean_surface_energy_J_per_m2": null, "ionisation_energy_eV": null, "electron_affinity_eV": null}, "structure": {"cell": {"a": 15.835, "c": 3.821}, "sites": [["Ta", "2a", 0, 0, 0], ["Ta", "8g", 0.1008, 0.22, 0.0051], ["Ta", "8g", 0.1207, 0.6795, 0.9912], ["Nb", "2c", 0, 0.5, 0.25], ["O", "2b", 0, 0, 0.5], ["O", "8g", 0.0129, 0.7217, 0.9999], ["O", "8g", 0.0507, 0.1157, 0.0031], ["O", "8g", 0.0598, 0.4221, 0.5085], ["O", "8g", 0.1124, 0.2517, 0.5048], ["O", "8g", 0.1497, 0.6606, 0.4936], ["O", "8g", 0.177, 0.7859, 0.9957]], "relaxed_in": "r²SCAN", "starting_structure": "a guess, made by putting other elements into another crystal's structure, and relaxing or resizing it with learned potentials", "slab": {"atoms": 210, "thickness_A": 20.2, "surface_cell": {"a": 11.36, "b": 12.58, "gamma": 85.6}}}, "ground_state": {"method": "r²SCAN", "program": "dft", "energy_above_hull_meV_per_atom": 0, "magnetic_order": "none"}, "notes_on_the_results": {"notes": ["As cut, the slab has an electric field inside, from a polar cut or from charge that passes between its sides, and it wasn't relaxed. Another termination of this face needn't have one. Such a field tilts a slab's levels, and makes its energy depend on its thickness. So its figures are unreliable, and none is given as a value."], "on_the_method": {"known_error": "None applies, since it gives no value."}}, "run_times": {"this_property": ["The learned potential PET-OMat, first guess at the structure, which DFT may not use (35 atoms): 17 s on 4 vCPUs (Intel Xeon).", "The learned potential PET-OMat, screening and relaxations of candidate slabs, 8 runs: from 8 s (at most 128 atoms) to 8.7 min (at most 128 atoms, 7 faces) on 16 vCPUs, summing to 32 min.", "r²SCAN single point, 19 runs: from 14 s (70 atoms, 4 k-points, cell with vacuum) to 13 min (175 atoms, 25 k-points, cell with vacuum) on 16 vCPUs, summing to 61 min.", "r²SCAN single point, 5 runs (35 atoms): from 43 s (28 k-points) to 70 s (48 k-points) on 4 vCPUs (AMD EPYC), summing to 4.3 min.", "r²SCAN single point, 3 runs (210 atoms, 25 k-points, cell with vacuum): 9.8 to 12 min each on 32 vCPUs (AMD EPYC), summing to 33 min.", "r²SCAN relaxation in a fixed cell, 4 runs (cell with vacuum): from 55 s (70 atoms, 10 k-points, 8 steps) to 6.8 min (210 atoms, 4 k-points, 10 steps) on 16 vCPUs (AMD EPYC), summing to 15 min.", "r²SCAN single point with band energies, 2 runs (cell with vacuum): 2.0 min (105 atoms, 12 k-points, bands at 21 k-points) and 9.1 min (210 atoms, 9 k-points, bands at 14 k-points) on 16 vCPUs (AMD EPYC).", "r²SCAN single point with band energies (35 atoms, 24 k-points, bands at 1 k-point): 15 s on 4 vCPUs (AMD EPYC).", "HSE06 single point with band energies (35 atoms, 24 k-points, bands at 2 k-points): 1.8 min on 16 vCPUs (AMD EPYC).", "HSE06 single point, 2 runs (4 k-points, cell with vacuum): 1.9 min (70 atoms) and 12 min (140 atoms) on 16 vCPUs (AMD EPYC).", "Together these used 54 vCPU-hours.", "These runs were for 7 cuts of its faces together."]}}